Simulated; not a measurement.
{"series": "Adsorption of the hydrides of Ge, As, Se and Br on fluorinated anatase TiO₂(101), with 5.2 terminal F and 5.2 bridging F per nm²", "what_changes": "the element", "about": "These values are gathered from the members' own records, and the series may have further members that aren't given here. A pair of members is compared in the methods that have both. The methods disagree on it if two put it in opposite orders, each by more than any stated margin, and it's otherwise too close to tell if one is within that margin. Signs are counted likewise. A percentage is null where the mean size is within the margin. Agreement between methods doesn't show that they're right.", "quantities": [{"quantity": "adsorption energy, in eV", "methods_and_checks": ["Plane-wave PAW DFT, with one adsorbate in a periodic slab's cell. A learned potential proposed the poses, r²SCAN+rVV10 relaxed the best, and the other functionals took its lowest structure, which they relaxed again on metals and left as it was elsewhere, so another form may be lower in them. Each value is for the lowest structure found in which the adsorbate stays whole, counted from the clean slab and the free adsorbate, and is negative for binding. A member that reacted in every start, or in effect in its lowest structure, is missing. Reactions weren't searched for and no barrier was calculated, so a member with no remark on a lower product may be only metastable too. Members can also differ in their cell, as each one's coverage shows, and unlike surfaces in their slab's thickness and in how fully they're ended."], "members": [{"member": "GeH4", "note": "0.9 per nm²; no bond to the surface; its class is unchecked against measurements", "r²SCAN+rVV10": -0.19, "rev-vdW-DF2": -0.15, "RPBE-D3": -0.21, "HSE06-D3": -0.27, "ωB97M-V": -0.2}, {"member": "AsH3", "note": "0.9 per nm²; no bond to the surface; its class is unchecked against measurements", "r²SCAN+rVV10": -0.22, "rev-vdW-DF2": -0.17, "RPBE-D3": -0.23, "HSE06-D3": -0.31, "ωB97M-V": -0.23}, {"member": "HBr", "note": "0.9 per nm²; hydrogen-bonded; its class is unchecked against measurements", "r²SCAN+rVV10": -0.21, "rev-vdW-DF2": -0.16, "RPBE-D3": -0.2, "HSE06-D3": -0.26, "ωB97M-V": -0.2}], "agreement": {"margin": 0.05, "all methods": {"on_each_member's_sign": {"agree": 3, "disagree": 0}, "on_each_pair's_order": {"agree": 0, "disagree": 0, "too_close_to_tell": 3}}, "rev-vdW-DF2 against r²SCAN+rVV10": {"on_each_member's_sign": {"agree": 3, "disagree": 0}, "on_each_pair's_order": {"agree": 0, "disagree": 0, "too_close_to_tell": 3}, "mean_difference": 0.0467, "mean_absolute_difference_as_percent_of_the_mean_size": 22.6, "mean_absolute_difference_in_changes_between_members_as_percent_of_their_mean_size": null}, "RPBE-D3 against r²SCAN+rVV10": {"on_each_member's_sign": {"agree": 3, "disagree": 0}, "on_each_pair's_order": {"agree": 0, "disagree": 0, "too_close_to_tell": 3}, "mean_difference": -0.00667, "mean_absolute_difference_as_percent_of_the_mean_size": 6.5, "mean_absolute_difference_in_changes_between_members_as_percent_of_their_mean_size": null}, "HSE06-D3 against r²SCAN+rVV10": {"on_each_member's_sign": {"agree": 3, "disagree": 0}, "on_each_pair's_order": {"agree": 0, "disagree": 0, "too_close_to_tell": 3}, "mean_difference": -0.0733, "mean_absolute_difference_as_percent_of_the_mean_size": 35.5, "mean_absolute_difference_in_changes_between_members_as_percent_of_their_mean_size": null}, "ωB97M-V against r²SCAN+rVV10": {"on_each_member's_sign": {"agree": 3, "disagree": 0}, "on_each_pair's_order": {"agree": 0, "disagree": 0, "too_close_to_tell": 3}, "mean_difference": -0.00333, "mean_absolute_difference_as_percent_of_the_mean_size": 4.8, "mean_absolute_difference_in_changes_between_members_as_percent_of_their_mean_size": null}}}]}